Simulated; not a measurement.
{"series": "Ordered monolayers: R = undecyl; bare rutile TiO₂(110); 5.23 molecules per nm²", "what_changes": "the head", "about": "These values are gathered from the members' own records, and the series may have further members that aren't given here. A pair of members is compared in the methods that have both. The methods disagree on it if two put it in opposite orders, each by more than any stated margin, and it's otherwise too close to tell if one is within that margin. Signs are counted likewise. A percentage is null where the mean size is within the margin. Agreement between methods doesn't show that they're right.", "quantities": [{"quantity": "the energy of the equation, per molecule, in eV", "methods_and_checks": ["Plane-wave PAW DFT in VASP 6.6.1, at 0 K with no vibrations. rev-vdW-DF2 relaxed the structures, and r²SCAN+rVV10, optB88-vdW and BEEF-vdW are single points on those. These calculations missed our marks against measured monolayers, as their changes of work function are off by 69 to 87%, mostly too negative, and their energies are unchecked. A second, harder search of 55 random layers found a packing over 0.1 eV lower for 3 of them, by up to 0.3 eV (16%). It moved their changes of work function, which depend strongly on the packing, by about 0.14 eV (12%) on average, and by up to 1.6 eV."], "members": [{"member": "R–COOH → RCOO* + H*", "note": "Not every molecule has a bond to the face, going by distances. Protons moved as it relaxed. In each cell the molecules have given 1 to the face, where by the equation they give 2. The values are of the relaxed structure.", "rev-vdW-DF2": -2.18, "r²SCAN+rVV10": -2.31, "optB88-vdW": -2.67, "BEEF-vdW": -1.64}, {"member": "R–PO(OH)₂ → RPO₃H* + H*", "note": "Not every molecule has a bond to the face, going by distances. Protons moved as it relaxed. In each cell the molecules have given 1 to the face, where by the equation they give 2. The values are of the relaxed structure.", "rev-vdW-DF2": -2.69, "r²SCAN+rVV10": -2.92, "optB88-vdW": -3.23, "BEEF-vdW": -1.9}, {"member": "R–SH → RS* + H*", "note": "Not every molecule has a bond to the face, going by distances. Protons moved as it relaxed. In each cell the molecules have given 1 to the face, where by the equation they give 2. The values are of the relaxed structure.", "rev-vdW-DF2": -1.47, "r²SCAN+rVV10": -1.54, "optB88-vdW": -1.93, "BEEF-vdW": -0.99}], "agreement": {"margin": 0.1, "all methods": {"on_each_member's_sign": {"agree": 3, "disagree": 0}, "on_each_pair's_order": {"agree": 3, "disagree": 0}}, "r²SCAN+rVV10 against rev-vdW-DF2": {"on_each_member's_sign": {"agree": 3, "disagree": 0}, "on_each_pair's_order": {"agree": 3, "disagree": 0}, "mean_difference": -0.143, "mean_absolute_difference_as_percent_of_the_mean_size": 6.8, "mean_absolute_difference_in_changes_between_members_as_percent_of_their_mean_size": 13.1}, "optB88-vdW against rev-vdW-DF2": {"on_each_member's_sign": {"agree": 3, "disagree": 0}, "on_each_pair's_order": {"agree": 3, "disagree": 0}, "mean_difference": -0.497, "mean_absolute_difference_as_percent_of_the_mean_size": 23.5, "mean_absolute_difference_in_changes_between_members_as_percent_of_their_mean_size": 6.6}, "BEEF-vdW against rev-vdW-DF2": {"on_each_member's_sign": {"agree": 3, "disagree": 0}, "on_each_pair's_order": {"agree": 3, "disagree": 0}, "mean_difference": 0.603, "mean_absolute_difference_as_percent_of_the_mean_size": 28.5, "mean_absolute_difference_in_changes_between_members_as_percent_of_their_mean_size": 25.4}}}, {"quantity": "the change of work function, in eV", "methods_and_checks": ["Plane-wave PAW DFT in VASP 6.6.1, at 0 K with no vibrations. rev-vdW-DF2 relaxed the structures, and r²SCAN+rVV10, optB88-vdW and BEEF-vdW are single points on those. These calculations missed our marks against measured monolayers, as their changes of work function are off by 69 to 87%, mostly too negative, and their energies are unchecked. A second, harder search of 55 random layers found a packing over 0.1 eV lower for 3 of them, by up to 0.3 eV (16%). It moved their changes of work function, which depend strongly on the packing, by about 0.14 eV (12%) on average, and by up to 1.6 eV."], "members": [{"member": "R–COOH → RCOO* + H*", "note": "Not every molecule has a bond to the face, going by distances. Protons moved as it relaxed. In each cell the molecules have given 1 to the face, where by the equation they give 2. The values are of the relaxed structure.", "rev-vdW-DF2": -2.05, "r²SCAN+rVV10": -2.09, "optB88-vdW": -2.04, "BEEF-vdW": -1.96}, {"member": "R–PO(OH)₂ → RPO₃H* + H*", "note": "Not every molecule has a bond to the face, going by distances. Protons moved as it relaxed. In each cell the molecules have given 1 to the face, where by the equation they give 2. The values are of the relaxed structure.", "rev-vdW-DF2": -1.55, "r²SCAN+rVV10": -1.55, "optB88-vdW": -1.55, "BEEF-vdW": -1.49}, {"member": "R–SH → RS* + H*", "note": "Not every molecule has a bond to the face, going by distances. Protons moved as it relaxed. In each cell the molecules have given 1 to the face, where by the equation they give 2. The values are of the relaxed structure.", "rev-vdW-DF2": -0.98, "r²SCAN+rVV10": -0.91, "optB88-vdW": -0.98, "BEEF-vdW": -0.91}], "agreement": {"margin": 0.3, "all methods": {"on_each_member's_sign": {"agree": 3, "disagree": 0}, "on_each_pair's_order": {"agree": 3, "disagree": 0}}, "r²SCAN+rVV10 against rev-vdW-DF2": {"on_each_member's_sign": {"agree": 3, "disagree": 0}, "on_each_pair's_order": {"agree": 3, "disagree": 0}, "mean_difference": 0.01, "mean_absolute_difference_as_percent_of_the_mean_size": 2.4, "mean_absolute_difference_in_changes_between_members_as_percent_of_their_mean_size": 10.3}, "optB88-vdW against rev-vdW-DF2": {"on_each_member's_sign": {"agree": 3, "disagree": 0}, "on_each_pair's_order": {"agree": 3, "disagree": 0}, "mean_difference": 0.00333, "mean_absolute_difference_as_percent_of_the_mean_size": 0.2, "mean_absolute_difference_in_changes_between_members_as_percent_of_their_mean_size": 0.9}, "BEEF-vdW against rev-vdW-DF2": {"on_each_member's_sign": {"agree": 3, "disagree": 0}, "on_each_pair's_order": {"agree": 3, "disagree": 0}, "mean_difference": 0.0733, "mean_absolute_difference_as_percent_of_the_mean_size": 4.8, "mean_absolute_difference_in_changes_between_members_as_percent_of_their_mean_size": 2.8}}}]}